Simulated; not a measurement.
{"formula": "Y3Mn2C6", "space_group": "P6_3/m", "property": "magnetic ordering temperature, exchange couplings and magnons", "method": {"name": "r²SCAN linear response, with a classical Monte Carlo", "program": "The DFT code and UppASD 6.0.2"}, "notes": ["The spins are turned slightly, with all the electrons free to relax, and the energy is mapped on E = −Σ J e·e over pairs of unit vectors, so a positive J favours parallel spins.", "The Curie–Weiss temperature is much rougher than an ordering temperature, and can have the wrong sign where couplings compete.", "A coupling's neighbours are the number of such pairs that an atom of its first site has, on average.", "An element's sites are numbered as they come in the structure.", "The remaining notes are on the crystal's structure and ground state.", "r²SCAN can give a metal moments that are too large, or that the real one lacks, and can choose the wrong order."], "values": {"curie_temperature_K": 734, "mean_field_temperature_K": 1120, "curie_weiss_temperature_K": 1100, "model_keeps_the_order": true, "magnon_bandwidth_meV": 514, "spin_wave_stiffness_meV_Å2": 910, "exchange_stiffness_pJ_per_m": 7.5, "mean_spins_with_what_they_induce_μB": {"Mn1": 2.38, "Mn2": 1.34}, "chief_couplings": [{"pair": "Mn1–Mn1", "distance_Å": 2.49, "neighbours": 2, "J_meV": 90.1}, {"pair": "Mn1–Mn1", "distance_Å": 4.98, "neighbours": 2, "J_meV": -31.1}, {"pair": "Mn1–Mn1", "distance_Å": 8.48, "neighbours": 12, "J_meV": 2.2}, {"pair": "Mn1–Mn2", "distance_Å": 4.84, "neighbours": 6, "J_meV": 34.6}, {"pair": "Mn1–Mn2", "distance_Å": 5.99, "neighbours": 6, "J_meV": -1.2}, {"pair": "Mn2–Mn2", "distance_Å": 5.3, "neighbours": 6, "J_meV": -1.8}, {"pair": "Mn2–Mn2", "distance_Å": 9.68, "neighbours": 6, "J_meV": 4.7}]}, "structure": {"cell": {"a": 8.104, "c": 4.984}, "sites": [["Y", "6h", 0.3794, 0.0637, 0.25], ["Mn", "2b", 0, 0, 0], ["Mn", "2c", "1/3", "2/3", 0.25], ["C", "6h", 0.0341, 0.8056, 0.25], ["C", "6h", 0.1359, 0.7139, 0.25]], "relaxed_in": "r²SCAN", "starting_structure": "a guess, made by putting other elements into another crystal's structure, and relaxing or resizing it with learned potentials"}, "ground_state": {"method": "r²SCAN", "program": "dft", "energy_above_hull_meV_per_atom": 15, "magnetic_order": "ferromagnetic"}, "notes_on_the_results": {"notes": ["In this calculation it is a metal. The moment on Y (0.12 μB) counts as induced, and not as a spin. Induced moments are by Hirshfeld's partitioning. The spins of Mn2 are given the atoms' own moments, by Hirshfeld's partitioning, since the DFT code's figure for the moment that turns with each is much smaller, or of the other sign. The magnons depend on that choice, and are rough.", "All of one atom's couplings add up to: Mn1 +349, Mn2 +201 meV. The model fades them out between 12 and 24 Å, and each sum is of the faded ones, though the chief couplings are given whole.", "In the model this order is stable against every small turn, so no spiral, canting or other order lies lower.", "The magnons are from linear spin-wave theory without anisotropy. Their stiffness is the geometric mean of three principal values that run from 240 to 1800 meV Å². The stiffness is for the crystal's own net moment, which is 0.79 times the sum of the model's spins. The higher magnons would be broadened by the electrons' spin flips.", "The response is on a k-mesh of 360 points, with a smearing of 0.1 eV.", "A metal's distant couplings converge slowly. In our test on 142 metals of up to 16 atoms, by the force theorem, a k-mesh 1.5 times as fine, with the couplings faded out by 36 Å, changed the mean-field temperature by a median 1%. It changed those stiffnesses and magnon speeds that we would give as values by a median 3%, and one in ten by over 14%, and it reversed the order's stability against small turns in 9 of the metals."]}, "run_times": {"this_property": ["r²SCAN single point (22 atoms, 96 k-points, spin-polarised, light settings): 10 s on 16 vCPUs (AMD EPYC).", "r²SCAN single point with exchange couplings (22 atoms, 360 k-points, spin-polarised): 16 min on 16 vCPUs (Intel Xeon).", "UppASD, classical Heisenberg Monte Carlo temperature scan with the model's ground state and spin waves (4 spins and 1,616 couplings per cell, supercells of some thousands of spins): 6.7 min on 2 vCPUs (AMD EPYC).", "Together these used 4.4 vCPU-hours."]}}